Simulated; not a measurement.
{"formula": "CaPdAl9", "space_group": "P6_3/mmc", "property": "Bader charges", "method": {"name": "r²SCAN, with Bader's analysis of the density", "program": "our DFT code", "known_error": "In our tests on over 100 crystals, our DFT code's and VASP's mean charges of an element differed by 0.01 e in the median, and by about 0.3 e at most, in perchlorates, where our DFT code's match a calculation with all the electrons."}, "notes": ["Sites are numbered by element in the order of the structure's list, and are given only where an element's atoms differ by 0.05 e or more.", "A Bader charge is not an oxidation state: in a salt it's usually smaller, and in an alloy it also counts how the atoms share the space.", "Our own script averages the atoms' charges, and gives any maximum of the density on a bond between two like atoms of a non-metal or metalloid to those atoms.", "Electrons between the atoms, as in an electride, count as an atom's unless the density has a maximum there."], "values": {"mean_charges_e": {"Ca": 1.39, "Pd": -4.1, "Al": 0.3}, "charges_of_unlike_sites_e": {"Al1": 0.42, "Al2": 0.24}, "mean_basin_volumes_Å3": {"Ca": 15.4, "Pd": 33.8, "Al": 16.9}}, "structure": {"cell": {"a": 7.578, "c": 8.111}, "sites": [["Ca", "2b", 0, 0, 0.25], ["Pd", "2c", "1/3", "2/3", 0.25], ["Al", "6h", 0.5288, 0.0576, 0.25], ["Al", "12k", 0.2064, 0.4128, 0.0102]], "relaxed_in": "r²SCAN", "starting_structure": "a guess, made by putting other elements into another crystal's structure, and relaxing or resizing it with learned potentials"}, "ground_state": {"method": "r²SCAN", "program": "our DFT code", "energy_above_hull_meV_per_atom": 40, "magnetic_order": "none"}, "run_times": {"this_property": ["Our DFT code, r²SCAN single point with Bader charges (22 atoms, 294 k-points): 24 s on 16 vCPUs (AMD EPYC)."]}}